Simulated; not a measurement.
{"series": "Pairs of a vacancy of O with a defect on a site of O in α-Al2O3, at the charge +2", "what_changes": "the partner", "about": "These values are gathered from the members' own records, and the series may have further members that aren't given here. A pair of members is compared in the methods that have both. The methods disagree on it if two put it in opposite orders, each by more than any stated margin, and it's otherwise too close to tell if one is within that margin. Signs are counted likewise. A percentage is null where the mean size is within the margin. Agreement between methods doesn't show that they're right.", "quantities": [{"quantity": "the relaxation volume with the Fermi level tied to the conduction band's edge, in Å³", "methods_and_checks": ["Plane-wave PAW DFT, from supercells' stresses, with each method on its own lattice. Against measurements, and as a share of their mean size, HSE06 missed the volumes of 12 dopants in Si, Ge, GaAs and diamond by 20% on average, the pressure shifts of 16 levels in Si, Ge, GaAs and InP by 19%, and the traceless dipoles of 6 defects in Si and diamond by 26%, with every clear sign right. Most of those levels' shifts are largely the band's own. No other host was checked, and so no oxide or nitride."], "members": [{"member": "C on a site of O", "HSE06": 20.9, "DD-r²SCAN": 20.4, "r²SCAN": 20.7}, {"member": "Cl on a site of O", "note": "In the search this pair lay above its separated parts at every Fermi level, so it isn't bound, and would last only while they can't move.", "HSE06": 29.9, "DD-r²SCAN": 29.2, "r²SCAN": 29.6}, {"member": "a vacancy of O", "HSE06": 19.6, "DD-r²SCAN": 18.9, "r²SCAN": 19.0}], "agreement": {"margin": 0.7, "all methods": {"on_each_member's_sign": {"agree": 3, "disagree": 0}, "on_each_pair's_order": {"agree": 3, "disagree": 0}}, "DD-r²SCAN against HSE06": {"on_each_member's_sign": {"agree": 3, "disagree": 0}, "on_each_pair's_order": {"agree": 3, "disagree": 0}, "mean_difference": -0.633, "mean_absolute_difference_as_percent_of_the_mean_size": 2.7, "mean_absolute_difference_in_changes_between_members_as_percent_of_their_mean_size": 1.9}, "r²SCAN against HSE06": {"on_each_member's_sign": {"agree": 3, "disagree": 0}, "on_each_pair's_order": {"agree": 3, "disagree": 0}, "mean_difference": -0.367, "mean_absolute_difference_as_percent_of_the_mean_size": 1.6, "mean_absolute_difference_in_changes_between_members_as_percent_of_their_mean_size": 3.9}}}]}